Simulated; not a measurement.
{"formula": "Sr2ZrIrO6", "space_group": "P2_1/c", "property": "orbital make-up of the electronic states", "method": {"name": "r²SCAN, with Löwdin's projections of the states", "program": "our DFT code", "known_error": "In our tests on 61 crystals, our DFT code and VASP agreed within 0.05 eV on a centre and 1 point on a share nine times in ten, but another choice of orbitals often changes a share by 10 to 60% of itself, and typically moves a centre by 0.1 eV, or by 0.3 for an early metal's d and 0.7 for a metal's p."}, "notes": ["Our DFT code projects the states on free atoms' orbitals, made orthogonal by Löwdin's method, and our own script averages over energy, so counts and shares are approximate.", "A shell's centre is the mean energy of the middle 80% of its filled states, over all its element's atoms, and its marks are the means around their 10% and 90% points. Its count includes its share of the bonds, so a formally empty shell has one too.", "What a shell has below the lowest energy that is counted, as in the 2s bands of N, O and F, is left out, so its count can be short.", "Energies are from the Fermi level, and states are counted down to −12 eV. A shell may have gaps between its marks, so its centre is a mean and needn't be a level. Weight in a distant band can pull a mark far out, and the centre too.", "Densities of states are of both spins, and are converged to about 5%, except beside narrow peaks and in dips. Those at the Fermi level are averaged over about 0.1 eV, so beside a steep edge they take in its tail.", "The rest of the states lies in shells that aren't named, such as most elements' outer s, or in no orbital, as between the atoms. Most metals' empty p shells aren't projected on, so their neighbours' counts and shares take in part of that weight.", "The empty d shell of Sr is projected on for the shares, and not for the counts.", "The d shell of Sr is wide enough to take in part of the neighbours' states, so its weight at the Fermi level can be too high.", "These states are calculated without spin–orbit coupling, which would split Ir 5d.", "The remaining notes are on the crystal's structure and ground state.", "Without a U, r²SCAN can turn an insulating oxide or halide with moments into a metal.", "The magnetic orders were compared without spin–orbit coupling, which is strong on Ir, and can change which is lowest.", "r²SCAN can give a metal moments that are too large, or that the real one lacks, and can choose the wrong order."], "structure": {"cell": {"a": 5.71, "b": 5.683, "c": 9.857, "beta": 125.31}, "sites": [["Sr", "4e", 0.2541, 0.0166, 0.751], ["Zr", "2a", 0, 0, 0], ["Ir", "2d", 0.5, 0, 0.5], ["O", "4e", 0.2026, 0.0052, 0.2547], ["O", "4e", 0.2588, 0.7226, 0.027], ["O", "4e", 0.3046, 0.2316, 0.0271]], "relaxed_in": "r²SCAN", "starting_structure": "a guess, made by putting other elements into another crystal's structure, and relaxing or resizing it with learned potentials"}, "values": {"filled_shells": {"Zr 4d": {"electrons_per_atom": 1.9, "centre_eV": -4.82, "lower_mark_eV": -7.0, "upper_mark_eV": -1.9}, "Ir 5d": {"electrons_per_atom": 6.7, "centre_eV": -3.68, "lower_mark_eV": -6.8, "upper_mark_eV": -0.3}, "O 2p": {"electrons_per_atom": 5.1, "centre_eV": -4.08, "lower_mark_eV": -6.5, "upper_mark_eV": -2.1}}, "states_at_the_fermi_level_per_eV_per_atom": 0.36, "mean_states_per_eV_per_atom_in_ranges_from_the_fermi_level": {"−1.5 to 0 eV": 0.33, "−0.3 to 0 eV": 0.39, "0 to 0.3 eV": 0.31, "0 to 1.5 eV": 0.067}, "shares_at_the_fermi_level_percent": {"Ir 5d": 59, "O 2p": 36, "Sr 4d": 2, "Zr 4d": 1, "the rest": 2}, "states_at_the_fermi_level_per_eV_per_atom_of_its_element": {"Sr 4d": 0.045, "Zr 4d": 0.04, "Ir 5d": 2.12, "O 2p": 0.22}}, "ground_state": {"method": "r²SCAN", "program": "our DFT code", "energy_above_hull_meV_per_atom": 0, "magnetic_order": "ferromagnetic"}, "notes_on_the_results": {"notes": ["Within 1.5 eV of the Fermi level the density of states, per eV and atom and averaged over about 0.1 eV, is highest (0.53) at −0.55 eV. It stays above half of that from −0.97 to +0.23 eV. Within 1.5 eV of the Fermi level it is lowest (0.000) at +1.35 eV.", "The remaining notes are on the crystal's structure and ground state.", "Spin–orbit coupling takes the ground state's largest spin moment from 0.46 to 0.23 μB."]}, "run_times": {"this_property": ["Our DFT code, r²SCAN single point with density of states, 2 runs (20 atoms, 180 k-points, 1,152-point k-mesh for the density of states, spin-polarised): 2.6 to 2.7 min each on 16 vCPUs (AMD EPYC).", "Of these, the runs added for the analysis of the shells (methods run: r²SCAN) used 43 vCPU-minutes.", "Of these, the runs added for the analysis of the Fermi level (methods run: r²SCAN) used 42 vCPU-minutes.", "A calculation may also rest on runs that weren't added for it."]}}